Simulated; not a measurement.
{"series": "Adsorption of compounds of Al on amorphous HfO₂ with 6.7 OH per nm², beyond DFT", "what_changes": "the ligands", "about": "These values are gathered from the members' own records, and the series may have further members that aren't given here. A pair of members is compared in the methods that have both. The methods disagree on it if two put it in opposite orders, each by more than any stated margin, and it's otherwise too close to tell if one is within that margin. Signs are counted likewise. A percentage is null where the mean size is within the margin. Agreement between methods doesn't show that they're right.", "quantities": [{"quantity": "adsorption energy, in eV", "methods_and_checks": ["Plane-wave PAW DFT, with one adsorbate in a periodic slab's cell. A learned potential proposed the poses, r²SCAN+rVV10 relaxed the best, and the other functionals took its lowest structure, which they relaxed again on metals and left as it was elsewhere, so another form may be lower in them. Each value is for the lowest structure found in which the adsorbate stays whole, counted from the clean slab and the free adsorbate, and is negative for binding. A member that reacted in every start, or in effect in its lowest structure, is missing. Reactions weren't searched for and no barrier was calculated, so a member with no remark on a lower product may be only metastable too. Members can also differ in their cell, as each one's coverage shows, and unlike surfaces in their slab's thickness and in how fully they're ended. The methods beyond DFT are single points on r²SCAN+rVV10's structures. The RPA takes the whole slab and PBEsol's orbitals, and rSE adds renormalised single excitations. A CCSD(T)-corrected value is RPA+rSE's on the slab, or failing that r²SCAN+rVV10's, plus CCSD(T)'s difference from it on a capped cluster."], "members": [{"member": "AlCl3", "note": "0.8 per nm²; Al bonded to the surface's O at 1.75 Å, hydrogen-bonded, with 1 O–H bond of the slab opened, reaching below the outermost atoms; counted from the monomer, though its vapour can be largely dimers; in r²SCAN+rVV10 its class is unchecked against measurements; in RPA+rSE its class is unchecked against measurements", "RPA+rSE": -2.81, "RPA": -2.68, "r²SCAN+rVV10": -2.95, "rev-vdW-DF2": -2.64, "RPBE-D3": -2.47, "HSE06-D3": -3.13, "ωB97M-V": -2.9}, {"member": "AlMe2Cl", "note": "0.8 per nm²; Al bonded to the surface's O at 1.83 Å, hydrogen-bonded; counted from the monomer, though its vapour can be largely dimers; in r²SCAN+rVV10 its class is unchecked against measurements; in RPA+rSE its class is unchecked against measurements", "RPA+rSE": -2.05, "RPA": -1.92, "r²SCAN+rVV10": -2.18, "rev-vdW-DF2": -1.88, "RPBE-D3": -1.82, "HSE06-D3": -2.29, "ωB97M-V": -2.12}, {"member": "AlMe3", "note": "0.8 per nm²; Al bonded to the surface's O at 1.81 Å, with 1 Hf–O bond of the slab opened; counted from the monomer, though its vapour can be largely dimers; in r²SCAN+rVV10 its class is unchecked against measurements; in RPA+rSE its class is unchecked against measurements", "RPA+rSE": -1.64, "RPA": -1.46, "r²SCAN+rVV10": -1.72, "rev-vdW-DF2": -1.45, "RPBE-D3": -1.35, "HSE06-D3": -1.69, "ωB97M-V": -1.65}], "agreement": {"margin": 0.05, "all methods": {"on_each_member's_sign": {"agree": 3, "disagree": 0}, "on_each_pair's_order": {"agree": 3, "disagree": 0}}, "RPA against RPA+rSE": {"on_each_member's_sign": {"agree": 3, "disagree": 0}, "on_each_pair's_order": {"agree": 3, "disagree": 0}, "mean_difference": 0.147, "mean_absolute_difference_as_percent_of_the_mean_size": 6.8, "mean_absolute_difference_in_changes_between_members_as_percent_of_their_mean_size": 4.3}, "r²SCAN+rVV10 against RPA+rSE": {"on_each_member's_sign": {"agree": 3, "disagree": 0}, "on_each_pair's_order": {"agree": 3, "disagree": 0}, "mean_difference": -0.117, "mean_absolute_difference_as_percent_of_the_mean_size": 5.4, "mean_absolute_difference_in_changes_between_members_as_percent_of_their_mean_size": 5.1}, "rev-vdW-DF2 against RPA+rSE": {"on_each_member's_sign": {"agree": 3, "disagree": 0}, "on_each_pair's_order": {"agree": 3, "disagree": 0}, "mean_difference": 0.177, "mean_absolute_difference_as_percent_of_the_mean_size": 8.2, "mean_absolute_difference_in_changes_between_members_as_percent_of_their_mean_size": 1.7}, "RPBE-D3 against RPA+rSE": {"on_each_member's_sign": {"agree": 3, "disagree": 0}, "on_each_pair's_order": {"agree": 3, "disagree": 0}, "mean_difference": 0.287, "mean_absolute_difference_as_percent_of_the_mean_size": 13.2, "mean_absolute_difference_in_changes_between_members_as_percent_of_their_mean_size": 9.4}, "HSE06-D3 against RPA+rSE": {"on_each_member's_sign": {"agree": 3, "disagree": 0}, "on_each_pair's_order": {"agree": 3, "disagree": 0}, "mean_difference": -0.203, "mean_absolute_difference_as_percent_of_the_mean_size": 9.4, "mean_absolute_difference_in_changes_between_members_as_percent_of_their_mean_size": 23.1}, "ωB97M-V against RPA+rSE": {"on_each_member's_sign": {"agree": 3, "disagree": 0}, "on_each_pair's_order": {"agree": 3, "disagree": 0}, "mean_difference": -0.0567, "mean_absolute_difference_as_percent_of_the_mean_size": 2.6, "mean_absolute_difference_in_changes_between_members_as_percent_of_their_mean_size": 6.8}}}]}